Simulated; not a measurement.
{"material": "R-3m Sb₂Te₃(0001) on P6₃/mmc MoSe₂(0001)", "family": "junctions of semiconductors and insulators", "design": {"substrate": "MoSe2", "film": "Sb2Te3", "fit": 1}, "method": "One abrupt interface between two stoichiometric slabs in vacuum, at 0 K, with the film strained to the substrate. Indices are on the axes of each space group's standard setting. Each crystal was relaxed beforehand in r²SCAN+rVV10 in VASP. The learned potential PET-MAD ranked its faces and endings, and with D3 chose the arrangement, and but for magnetic metals and some other magnets set the film's thinning and inner displacements and each slab's far face, which DFT holds as they are. r²SCAN+rVV10 in our DFT code (PAW, 480 eV, dipole correction) relaxed up to 6 Å on each side of the interface, and the same atoms of each slab alone, for up to three pairs of endings. The values are those of the pair with the highest work of separation less the cost of its two cuts, which is the potential's less what the bare slabs gain in DFT. Band edges are those of the unstrained bulk crystals in HSE06, plus any spin–orbit shift, lined up by the atoms' potentials in each slab's middle, and followed to the interface along any field there. The spin–orbit shifts of Sb₂Te₃ are HSE06's own, on that build. They're how far the whole zone's edges move, against the mean potential, when the coupling is turned on. The spin–orbit shifts of MoSe₂ are from r²SCAN in VASP.", "check_against_measurements": {"summary": "The valence offsets were compared with published measurements on 103 pairs, whatever face was measured, and the conduction offsets on 40, many of them derived from measured gaps. They were 0.91 and 0.93 eV off (root mean square). Half of the valence offsets were within 0.38 eV, but 19 missed by over 1 eV, and the worst by 3.9 eV. Sorted afterwards, those with a face that is said to be made neutral by a partly filled plane, or with a warning of a field, did no better than predicting no change, and those with a gap of over 6 eV were about 1.2 eV off. The work and the dipole are unchecked. About a fifth of the library was added after this comparison: most of its magnets, ordered alloys and semimetals, every crystal of over 24 atoms, and those with Pr, Nd or a noble gas.", "properties": {"valence offset": {"bar": "missed, with a mean error in a change of 0.92 eV, against a bar of 0.35 and 1.76 for predicting no change", "least_change_taken_as_resolved": "0.95 eV"}, "conduction offset": {"bar": "missed, with a mean error in a change of 0.70 eV, against a bar of 0.35 and 1.42 for predicting no change", "least_change_taken_as_resolved": "0.95 eV"}}}, "known_limit": "Our DFT code often warns that a k-mesh, which is shifted off Γ, lacks the crystal's symmetry. For 107 bulk crystals with that warning, the HSE06 gaps were within 0.1 eV of VASP's. Its effect on the slabs is untested.", "warnings": ["Nothing tests how far the two crystals would react in time, or whether this interface could be grown. Other faces, endings or oxygen contents can give very different values."], "caution": "Some of these results are doubtful; see the notes after them.", "substrate": {"formula": "MoSe2", "space_group": "P6_3/mmc", "lattice_lengths_A": [3.31, 3.31, 13.126], "face": "(0001)", "cells_in_the_ending": 1, "outer_planes_before_relaxing": "Se, Mo at 1.7 Å", "on_the_relaxed_bare_face": "each element's outermost atom lies at a depth of 0.0 Å for Se and 1.7 Å for Mo", "hse06_gap_eV": 1.39, "r2scan_rvv10_gap_without_spin_orbit_coupling_eV": 1.0, "spin_orbit_coupling_included": true, "bare_ionisation_energy_eV": 5.4, "bare_electron_affinity_eV": 4.01}, "film": {"formula": "Sb2Te3", "space_group": "R-3m", "lattice_lengths_A": [4.282, 4.282, 31.137], "face": "(0001)", "cells_in_the_ending": 1, "outer_planes_before_relaxing": "Te, Sb at 1.7 Å", "on_the_relaxed_bare_face": "each element's outermost atom lies at a depth of 0.0 Å for Te and 1.7 Å for Sb", "note": "The lattice lengths are the unstrained crystal's, and the bare levels the strained film's.", "hse06_gap_eV": null, "r2scan_rvv10_gap_without_spin_orbit_coupling_eV": 0.32, "spin_orbit_coupling_included": true, "bare_ionisation_energy_eV": null, "bare_electron_affinity_eV": null}, "fit": "4 cells of Sb₂Te₃(0001) on 7 of MoSe₂(0001), with [11-20] along [5-4-10], in 66.4 Å² and 144 atoms; the film is strained by +2.3% and +2.3% in the plane and −2.9% along its normal", "values": {"valence_offset_eV": null, "conduction_offset_eV": null, "work_of_separation_J_per_m2": 0.27, "shortest_distance_across_A": 3.64, "interface_dipole_eV": -0.04, "alignment": null}, "standard_errors": {}, "definitions": {"valence_offset_eV": "The film's valence edge less the substrate's.", "conduction_offset_eV": "The film's conduction edge less the substrate's.", "work_of_separation_J_per_m2": "The energy to part the interface into two relaxed slabs, with the film still strained.", "shortest_distance_across_A": "The shortest distance between an atom of the substrate and one of the film.", "interface_dipole_eV": "How far joining raises the film's levels against the substrate's, from where a common vacuum level puts them."}, "search": ["the learned potential PET-MAD, with D3's dispersion, relaxed 32 placings, and has a work of separation of 0.28 J/m² for this one", "MoSe₂ ends, before relaxing and in one cell of its face, in Se, Mo at 1.7 Å", "Sb₂Te₃ ends, before relaxing and in one cell of its face, in Te, Sb at 1.7 Å"], "other_endings": [], "bonding": "shortest distance across 3.64 Å (Te–Se, the film's atom first); contacts within 1.17 times their covalent radii and 0.7 Å of both atoms' shortest: none", "structure": {"cell_A": [[-1.655, 8.6, 0.0], [-6.62, -5.733, 0.0], [0.0, 0.0, 67.2]], "symbols": "Se Mo Se Se Mo Se Se Mo Se Se Mo Se Se Mo Se Se Mo Se Se Mo Se Se Mo Se Se Mo Se Se Mo Se Se Mo Se Se Mo Se Se Mo Se Se Mo Se Se Mo Se Se Mo Se Se Mo Se Se Mo Se Se Mo Se Se Mo Se Se Mo Se Se Mo Se Se Mo Se Se Mo Se Se Mo Se Se Mo Se Se Mo Se Se Mo Se Te Sb Te Sb Te Te Sb Te Sb Te Te Sb Te Sb Te Te Sb Te Sb Te Te Sb Te Sb Te Te Sb Te Sb Te Te Sb Te Sb Te Te Sb Te Sb Te Te Sb Te Sb Te Te Sb Te Sb Te Te Sb Te Sb Te Te Sb Te Sb Te", "substrate_atoms": 84, "positions_from_the_learned_potential_A": [[-3.31, -1.91, 6.65], [-4.96, -0.96, 8.31], [-3.31, -1.91, 9.96], [-4.96, -0.96, 13.24], [-3.31, -1.91, 14.9], [-4.96, -0.96, 16.56], [-3.31, -1.91, 19.8], [-4.96, -0.96, 21.46], [-3.31, -1.91, 23.12], [-4.97, -0.94, 26.39], [-3.3, -1.9, 28.03], [-4.95, -0.95, 29.69], [-4.96, 0.96, 6.65], [-6.62, 1.91, 8.31], [-4.96, 0.95, 9.96], [-6.62, 1.91, 13.24], [-4.96, 0.96, 14.9], [-6.62, 1.91, 16.56], [-4.96, 0.96, 19.8], [-6.62, 1.91, 21.46], [-4.96, 0.96, 23.12], [-6.62, 1.93, 26.39], [-4.97, 0.97, 28.04], [-6.62, 1.93, 29.7], [-1.65, 0.96, 6.65], [-3.31, 1.91, 8.31], [-1.65, 0.95, 9.96], [-3.31, 1.91, 13.24], [-1.66, 0.96, 14.9], [-3.31, 1.91, 16.56], [-1.66, 0.96, 19.8], [-3.31, 1.91, 21.46], [-1.66, 0.96, 23.12], [-3.31, 1.93, 26.39], [-1.65, 0.98, 28.03], [-3.32, 1.92, 29.69], [-3.31, 3.82, 6.65], [-4.96, 4.78, 8.31], [-3.31, 3.82, 9.96], [-4.96, 4.78, 13.24], [-3.31, 3.82, 14.9], [-4.96, 4.78, 16.56], [-3.31, 3.82, 19.8], [-4.96, 4.78, 21.46], [-3.31, 3.82, 23.12], [-4.96, 4.79, 26.39], [-3.31, 3.84, 28.05], [-4.96, 4.8, 29.7], [-6.62, 3.82, 6.65], [-6.62, -3.82, 8.31], [-6.62, 3.82, 9.96], [-6.62, -3.82, 13.24], [-6.62, 3.82, 14.9], [-6.62, -3.82, 16.56], [-6.62, 3.82, 19.8], [-6.62, -3.82, 21.46], [-6.62, 3.82, 23.12], [-6.61, -3.8, 26.39], [-6.62, 3.84, 28.05], [-6.62, -3.8, 29.7], [-6.62, -1.91, 6.65], [-1.65, 4.78, 8.31], [-6.62, -1.91, 9.96], [-1.66, 4.78, 13.24], [-6.62, -1.91, 14.9], [-1.66, 4.78, 16.56], [-6.62, -1.91, 19.8], [-1.66, 4.78, 21.46], [-6.62, -1.91, 23.12], [-1.65, 4.79, 26.4], [-6.62, -1.89, 28.05], [-1.65, 4.8, 29.71], [-1.65, 6.69, 6.65], [-1.65, -0.96, 8.31], [-1.65, 6.69, 9.96], [-1.66, -0.96, 13.24], [-1.66, 6.69, 14.9], [-1.66, -0.96, 16.56], [-1.66, 6.69, 19.8], [-1.66, -0.96, 21.46], [-1.66, 6.69, 23.12], [-1.65, -0.94, 26.39], [-1.65, 6.71, 28.04], [-1.66, -0.93, 29.68], [-4.1, 4.56, 60.55], [-1.61, 5.04, 58.89], [-3.27, 6.95, 56.96], [-7.4, 1.7, 55.03], [-1.61, 5.04, 53.38], [-3.27, 6.95, 50.47], [-4.1, 4.57, 48.81], [-1.61, 5.04, 46.88], [-3.27, 6.96, 44.96], [-7.4, 1.7, 43.3], [-1.61, 5.04, 40.39], [-3.27, 6.95, 38.73], [-4.1, 4.57, 36.81], [-1.61, 5.04, 34.9], [-3.27, 6.91, 33.25], [-3.27, 0.26, 60.55], [-0.79, 0.74, 58.89], [-2.44, 2.65, 56.96], [-6.58, -2.6, 55.03], [-0.78, 0.74, 53.38], [-2.44, 2.65, 50.47], [-3.27, 0.27, 48.81], [-0.78, 0.74, 46.88], [-2.44, 2.66, 44.96], [-6.57, -2.6, 43.3], [-0.79, 0.74, 40.39], [-2.44, 2.65, 38.73], [-3.27, 0.27, 36.81], [-0.78, 0.74, 34.87], [-2.41, 2.68, 33.23], [-7.41, 1.7, 60.55], [-4.92, 2.18, 58.89], [-6.58, 4.09, 56.96], [-4.09, 4.57, 55.03], [-4.92, 2.18, 53.38], [-6.58, 4.09, 50.47], [-7.41, 1.7, 48.81], [-4.92, 2.18, 46.88], [-6.58, 4.09, 44.96], [-4.09, 4.57, 43.3], [-4.92, 2.18, 40.39], [-6.58, 4.09, 38.73], [-7.4, 1.71, 36.81], [-4.92, 2.18, 34.87], [-6.58, 4.08, 33.22], [-6.58, -2.6, 60.55], [-4.1, -2.12, 58.89], [-5.75, -0.21, 56.96], [-3.27, 0.27, 55.03], [-4.09, -2.12, 53.38], [-5.75, -0.21, 50.47], [-6.58, -2.6, 48.81], [-4.09, -2.12, 46.88], [-5.75, -0.21, 44.96], [-3.26, 0.27, 43.3], [-4.1, -2.12, 40.39], [-5.75, -0.21, 38.73], [-6.58, -2.61, 36.82], [-4.1, -2.13, 34.88], [-5.78, -0.19, 33.23]], "relaxed_positions_A": [[-3.31, -1.91, 6.65], [-4.96, -0.96, 8.31], [-3.31, -1.91, 9.96], [-4.96, -0.96, 13.24], [-3.31, -1.91, 14.9], [-4.96, -0.96, 16.56], [-3.31, -1.91, 19.8], [-4.96, -0.96, 21.46], [-3.31, -1.91, 23.12], [-4.96, -0.94, 26.37], [-3.3, -1.9, 28.02], [-4.95, -0.95, 29.68], [-4.96, 0.96, 6.65], [-6.62, 1.91, 8.31], [-4.96, 0.95, 9.96], [-6.62, 1.91, 13.24], [-4.96, 0.96, 14.9], [-6.62, 1.91, 16.56], [-4.96, 0.96, 19.8], [-6.62, 1.91, 21.46], [-4.96, 0.96, 23.12], [-6.62, 1.93, 26.38], [-4.96, 0.97, 28.03], [-6.62, 1.92, 29.7], [-1.65, 0.96, 6.65], [-3.31, 1.91, 8.31], [-1.65, 0.95, 9.96], [-3.31, 1.91, 13.24], [-1.66, 0.96, 14.9], [-3.31, 1.91, 16.56], [-1.66, 0.96, 19.8], [-3.31, 1.91, 21.46], [-1.66, 0.96, 23.12], [-3.31, 1.93, 26.37], [-1.65, 0.97, 28.02], [-3.31, 1.92, 29.68], [-3.31, 3.82, 6.65], [-4.96, 4.78, 8.31], [-3.31, 3.82, 9.96], [-4.96, 4.78, 13.24], [-3.31, 3.82, 14.9], [-4.96, 4.78, 16.56], [-3.31, 3.82, 19.8], [-4.96, 4.78, 21.46], [-3.31, 3.82, 23.12], [-4.96, 4.79, 26.38], [-3.31, 3.84, 28.04], [-4.96, 4.8, 29.69], [-6.62, 3.82, 6.65], [-6.62, -3.82, 8.31], [-6.62, 3.82, 9.96], [-6.62, -3.82, 13.24], [-6.62, 3.82, 14.9], [-6.62, -3.82, 16.56], [-6.62, 3.82, 19.8], [-6.62, -3.82, 21.46], [-6.62, 3.82, 23.12], [-6.61, -3.8, 26.38], [-6.62, 3.84, 28.04], [-6.62, -3.8, 29.69], [-6.62, -1.91, 6.65], [-1.65, 4.78, 8.31], [-6.62, -1.91, 9.96], [-1.66, 4.78, 13.24], [-6.62, -1.91, 14.9], [-1.66, 4.78, 16.56], [-6.62, -1.91, 19.8], [-1.66, 4.78, 21.46], [-6.62, -1.91, 23.12], [-1.65, 4.79, 26.38], [-6.62, -1.9, 28.04], [-1.65, 4.8, 29.7], [-1.65, 6.69, 6.65], [-1.65, -0.96, 8.31], [-1.65, 6.69, 9.96], [-1.66, -0.96, 13.24], [-1.66, 6.69, 14.9], [-1.66, -0.96, 16.56], [-1.66, 6.69, 19.8], [-1.66, -0.96, 21.46], [-1.66, 6.69, 23.12], [-1.65, -0.94, 26.37], [-1.65, 6.71, 28.03], [-1.65, -0.93, 29.67], [-4.09, 4.57, 60.57], [-1.61, 5.05, 58.92], [-3.26, 6.96, 56.98], [-7.4, 1.71, 55.05], [-1.6, 5.05, 53.4], [-3.26, 6.96, 50.49], [-4.09, 4.57, 48.83], [-1.61, 5.05, 46.9], [-3.26, 6.96, 44.98], [-7.4, 1.71, 43.32], [-1.61, 5.05, 40.41], [-3.26, 6.96, 38.75], [-4.1, 4.57, 36.81], [-1.61, 5.05, 34.89], [-3.26, 6.91, 33.23], [-3.26, 0.27, 60.57], [-0.78, 0.75, 58.92], [-2.44, 2.66, 56.98], [-6.57, -2.59, 55.05], [-0.78, 0.75, 53.4], [-2.44, 2.66, 50.49], [-3.26, 0.27, 48.83], [-0.78, 0.75, 46.9], [-2.43, 2.66, 44.98], [-6.57, -2.59, 43.32], [-0.78, 0.75, 40.41], [-2.44, 2.66, 38.75], [-3.27, 0.26, 36.8], [-0.77, 0.75, 34.87], [-2.42, 2.67, 33.22], [-7.4, 1.7, 60.57], [-4.92, 2.18, 58.92], [-6.57, 4.1, 56.98], [-4.09, 4.57, 55.05], [-4.91, 2.18, 53.4], [-6.57, 4.09, 50.49], [-7.4, 1.71, 48.83], [-4.92, 2.18, 46.9], [-6.57, 4.1, 44.98], [-4.09, 4.57, 43.32], [-4.92, 2.18, 40.41], [-6.57, 4.1, 38.75], [-7.4, 1.7, 36.81], [-4.92, 2.19, 34.86], [-6.58, 4.07, 33.2], [-6.57, -2.6, 60.57], [-4.09, -2.11, 58.92], [-5.75, -0.2, 56.98], [-3.26, 0.27, 55.05], [-4.09, -2.12, 53.4], [-5.75, -0.21, 50.49], [-6.57, -2.59, 48.83], [-4.09, -2.12, 46.9], [-5.74, -0.2, 44.98], [-3.26, 0.27, 43.32], [-4.09, -2.12, 40.41], [-5.75, -0.2, 38.75], [-6.58, -2.62, 36.82], [-4.09, -2.12, 34.87], [-5.77, -0.2, 33.22]], "largest_force_eV_per_A": 0.029}, "notes_on_the_results": {"warnings": ["Over the whole zone, and with spin–orbit coupling, HSE06 leaves Sb₂Te₃ next to no gap, so it has no band edges to line up."], "why_null": "Values of hse06_gap_eV, bare_ionisation_energy_eV, bare_electron_affinity_eV, valence_offset_eV, conduction_offset_eV and alignment that aren't known to be sound are left out."}, "run_times": ["structure search with the learned potential PET-MAD and D3 (144 atoms): 301 s on 16 vCPUs (AMD EPYC).", "r²SCAN+rVV10 potentials and edges of a bulk crystal in our DFT code, 2 runs (5 to 6 atoms): 5 s each on 16 vCPUs (AMD EPYC).", "HSE06 band edges of a bulk crystal in our DFT code, 2 runs (5 to 6 atoms): 9 to 10 s each on 16 vCPUs (AMD EPYC).", "r²SCAN+rVV10 relaxation of a slab in our DFT code, 3 runs (60 to 144 atoms): 30 to 255 s each on 16 vCPUs (AMD EPYC, Intel Xeon).", "r²SCAN+rVV10 single point of a slab in our DFT code, 3 runs (60 to 144 atoms): 82 to 389 s each on 16 vCPUs (AMD EPYC).", "HSE06 band edges of MoSe₂, at listed points and over the zone, in our DFT code (6 atoms): 13 s on 16 vCPUs (AMD EPYC).", "HSE06 band edges of Sb₂Te₃, at listed points and over the zone, in our DFT code (5 atoms): 10 s on 16 vCPUs (AMD EPYC).", "HSE06 band edges of Sb₂Te₃ over the zone, without and with spin–orbit coupling, each started from r²SCAN, in our DFT code (5 atoms): 398 s on 16 vCPUs (Intel Xeon)."]}